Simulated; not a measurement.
{"material": "P6₃/mmc Cr₂AlC(0001) on Aea2 Si₂CN₄(100)", "family": "metals on semiconductors and insulators", "design": {"substrate": "Si2CN4", "film": "Cr2AlC", "fit": 1}, "method": "One abrupt interface between two stoichiometric slabs in vacuum, at 0 K, with the film strained to the substrate. Each crystal was relaxed beforehand in r²SCAN+rVV10 in VASP. The learned potential PET-MAD ranked its faces and endings, and with D3 chose the arrangement, and but for a ferromagnet set the film's thinning and inner displacements and each slab's far face, which DFT holds as they are. r²SCAN+rVV10 in our DFT code (PAW, 480 eV, dipole correction) relaxed up to 6 Å on each side of the interface, and the same atoms of each slab alone, for up to three pairs of endings. The values are those of the pair with the highest work of separation less what its two cuts cost in the potential. Band edges are those of the unstrained bulk crystals in HSE06, plus any spin–orbit shift from r²SCAN in VASP, lined up by the atoms' potentials in each slab's middle, and followed to the interface along any field there.", "check_against_measurements": {"summary": "The barriers were compared with published measurements on 249 pairs, whatever face was measured and with a pair's two barriers related by its measured gap, and were 0.45 eV off for electrons and 0.53 for holes (root mean square), with the largest misses on wide gaps. Their differences between two substrates under one metal beat predicting none, though for electrons only narrowly without the gaps of over 5 eV, but those between two metals on one substrate didn't: they were 0.44 eV off against 0.38, though 70% of those measured at 0.2 eV or more had the right sign. The works were compared with those of 62 pairs, mostly from liquid drops on ceramics or glass and then raised by 28% (the median by which the solid metals' calculated surface energies exceed their liquids' measured surface tensions), and were 0.76 J/m² too high on average, most of all on nitrides, SiC and diamond, and their differences were worse than predicting none (1.04 against 0.54 J/m²). The dipole is unchecked. Where two metals' barriers were calculated to differ by 0.65 eV or more, the measured difference was typically a third of that, so a ranking of metals is the calculation's, and may not hold in real contacts. The 25 electron barriers that were calculated at 0.6 eV or less, with 1.5 eV or more for holes, were 0.5 eV too low on average. About a fifth of the library was added after this comparison: most of its magnets, ordered alloys and semimetals, every crystal of over 24 atoms, and those with Pr, Nd or a noble gas. Eleven electron barriers with those metals, seven of them Cr's, were then 0.77 eV off, or 0.43 without Cr on BN, which was 2.2 eV too low. Three more were stopped unfinished.", "properties": {"electron barrier": {"bar": "missed, with an error in a change of substrate of 0.63 eV, against a bar of 0.40 and 1.31 for predicting no change", "least_change_taken_as_resolved": "0.65 eV"}, "hole barrier": {"bar": "missed, with an error in a change of substrate of 0.80 eV, against a bar of 0.40 and 1.71 for predicting no change", "least_change_taken_as_resolved": "0.8 eV"}}, "failed": {"a barrier's change between two metals on one substrate": "an error of 0.44 eV, against a bar of 0.40 and 0.38 for predicting no change", "work of separation": "an error in a change of 1.04 J/m², against a bar of 0.45 and 0.54 for predicting no change"}}, "known_limit": "Against measurements of liquid metals on crystals with a gap, this method's works of separation did worse than predicting no change. They are those of ideal, clean faces, and can be many times the measured ones, above all on diamond, SiC and nitrides. Where a line on other endings gives only their values, their warnings weren't printed. Such an ending may have a field, charge in its bands, next to no gap or rearranged atoms, as about half of those in a test of junctions did. Our DFT code often warns that a k-mesh, which is shifted off Γ, lacks the crystal's symmetry. For 107 bulk crystals with that warning, the HSE06 gaps were within 0.1 eV of VASP's. Its effect on the slabs is untested.", "warnings": ["Nothing tests whether the two crystals would react, or whether this interface could be grown. Other faces, endings or oxygen contents can give very different values."], "substrate": {"formula": "Si2CN4", "space_group": "Aea2", "lattice_lengths_A": [5.447, 13.937, 4.835], "face": "(100)", "cells_in_the_ending": 1, "outer_planes_before_relaxing": "SiN, CN₂ at 0.7 Å, SiN at 1.3 Å, SiN at 2.8 Å", "hse06_gap_eV": 5.77, "spin_orbit_coupling_included": false, "bare_ionisation_energy_eV": 7.69, "bare_electron_affinity_eV": 1.92}, "film": {"formula": "Cr2AlC", "space_group": "P6_3/mmc", "lattice_lengths_A": [2.824, 2.824, 12.603], "face": "(0001)", "cells_in_the_ending": 1, "outer_planes_before_relaxing": "Cr, C at 1.1 Å, Cr at 2.1 Å", "bare_work_function_eV": 4.76}, "fit": "5 cells of Cr₂AlC(0001) on 1 of Si₂CN₄(100), with [1-100] along [001], in 33.7 Å² and 89 atoms; the film is strained by −1.2% and −1.3% in the plane and +0.6% along its normal", "values": {"electron_barrier_eV": 2.92, "hole_barrier_eV": 2.85, "work_of_separation_J_per_m2": 2.54, "shortest_distance_across_A": 1.99, "interface_dipole_eV": -0.08}, "standard_errors": {}, "definitions": {"electron_barrier_eV": "The substrate's conduction edge less the Fermi level.", "hole_barrier_eV": "The Fermi level less the substrate's valence edge.", "work_of_separation_J_per_m2": "The energy to part the interface into two relaxed slabs, with the film still strained.", "shortest_distance_across_A": "The shortest distance between an atom of the substrate and one of the film.", "interface_dipole_eV": "How far joining raises the film's levels against the substrate's, from where a common vacuum level puts them."}, "search": ["the learned potential PET-MAD, with D3's dispersion, relaxed 32 placings of 2 pairs of endings, and has a work of separation of 2.36 J/m² for this one", "Si₂CN₄ ends, before relaxing and in one cell of its face, in SiN, CN₂ at 0.7 Å, SiN at 1.3 Å, SiN at 2.8 Å", "Cr₂AlC ends, before relaxing and in one cell of its face, in Cr, C at 1.1 Å, Cr at 2.1 Å"], "other_endings": ["in the same DFT with Cr₂AlC ending in Al, Cr at 2.1 Å, which ranks 0.87 J/m² behind: electron barrier 2.58 eV, hole barrier 3.18 eV, dipole −0.02 eV and work of separation 1.65 J/m²"], "bonding": "shortest distance across 1.99 Å (Cr–N, the film's atom first); contacts within 1.17 times their covalent radii and 0.7 Å of both atoms' shortest: Cr–N 8.9 per nm² at 1.99–2.20 Å, Cr–C 5.9 per nm² at 2.14–2.22 Å, Cr–Si 8.9 per nm² at 2.46–2.57 Å", "structure": {"cell_A": [[4.835, 0.0, 0.0], [2.418, 6.968, 0.0], [0.0, 0.0, 43.2]], "symbols": "N Si N C N Si N N Si N C N Si N N Si N C N Si N N Si N C N Si N N Si N C N Si N N Si N C N Si N N Si N C N Si N Al Cr C Cr Al Cr C Cr Al Cr C Cr Al Cr C Cr Al Cr C Cr Al Cr C Cr Al Cr C Cr Al Cr C Cr Al Cr C Cr Al Cr C Cr", "substrate_atoms": 49, "positions_from_the_learned_potential_A": [[4.1, 2.68, 6.63], [2.61, 2.33, 7.13], [1.89, 0.84, 7.06], [4.55, 6.6, 7.09], [4.68, 5.42, 7.12], [4.81, 3.79, 7.65], [1.66, 3.5, 7.93], [4.1, 3.74, 9.27], [2.42, 4.1, 9.39], [2.15, 5.76, 9.57], [7.04, 6.93, 9.87], [4.61, 1.13, 10.15], [4.84, 2.79, 10.49], [1.67, 3.19, 10.65], [4.1, 3.17, 12.0], [2.42, 2.82, 12.16], [2.14, 1.2, 12.54], [2.18, 0.0, 12.68], [4.56, 5.77, 12.83], [4.84, 4.15, 13.21], [1.68, 3.8, 13.36], [4.1, 3.8, 14.73], [2.42, 4.15, 14.88], [2.14, 5.77, 15.27], [4.59, 0.0, 15.41], [4.56, 1.2, 15.55], [4.84, 2.82, 15.93], [1.68, 3.17, 16.09], [4.1, 3.17, 17.45], [2.42, 2.82, 17.61], [2.14, 1.2, 17.99], [2.18, 0.0, 18.13], [4.56, 5.77, 18.27], [4.84, 4.15, 18.66], [1.68, 3.8, 18.81], [4.1, 3.77, 20.18], [2.43, 4.18, 20.31], [2.2, 5.83, 20.7], [4.6, 0.02, 21.0], [4.52, 1.18, 21.34], [4.84, 2.85, 21.43], [1.69, 3.17, 21.5], [4.09, 3.47, 22.91], [2.4, 3.21, 23.07], [2.09, 1.73, 23.94], [2.08, 0.45, 24.19], [4.28, 6.31, 23.57], [4.85, 4.7, 23.87], [1.69, 4.51, 23.89], [4.93, 1.85, 36.57], [4.12, 3.25, 34.38], [3.31, 1.85, 33.31], [4.92, 1.85, 32.22], [4.12, 3.26, 30.12], [4.93, 1.87, 28.04], [3.31, 1.85, 26.96], [4.12, 3.27, 25.9], [2.51, 3.25, 36.57], [1.7, 4.64, 34.38], [5.73, 3.25, 33.31], [2.51, 3.25, 32.22], [1.7, 4.64, 30.11], [2.5, 3.25, 28.01], [5.74, 3.25, 26.91], [1.72, 4.62, 25.82], [2.51, 6.04, 36.57], [4.12, 0.46, 34.38], [5.73, 6.03, 33.31], [2.51, 6.03, 32.22], [4.12, 0.45, 30.11], [2.52, 6.02, 28.0], [5.74, 6.02, 26.89], [4.12, 0.48, 25.94], [4.93, 4.64, 36.57], [4.12, 6.03, 34.38], [3.31, 4.64, 33.31], [4.92, 4.64, 32.22], [4.12, 6.03, 30.12], [4.92, 4.66, 27.99], [3.31, 4.65, 26.91], [4.16, 6.09, 25.78], [2.51, 0.46, 36.57], [1.7, 1.85, 34.38], [0.89, 0.46, 33.31], [2.51, 0.46, 32.22], [1.71, 1.85, 30.12], [2.51, 0.44, 28.03], [0.9, 0.47, 26.97], [1.72, 1.82, 25.88]], "relaxed_positions_A": [[4.1, 2.68, 6.63], [2.61, 2.33, 7.13], [1.89, 0.84, 7.06], [4.55, 6.6, 7.09], [4.68, 5.42, 7.12], [4.81, 3.79, 7.65], [1.66, 3.5, 7.93], [4.1, 3.74, 9.27], [2.42, 4.1, 9.39], [2.15, 5.76, 9.57], [7.04, 6.93, 9.87], [4.61, 1.13, 10.15], [4.84, 2.79, 10.49], [1.67, 3.19, 10.65], [4.1, 3.17, 12.0], [2.42, 2.82, 12.16], [2.14, 1.2, 12.54], [2.18, 0.0, 12.68], [4.56, 5.77, 12.83], [4.84, 4.15, 13.21], [1.68, 3.8, 13.36], [4.1, 3.8, 14.73], [2.42, 4.15, 14.88], [2.14, 5.77, 15.27], [4.59, 0.0, 15.41], [4.56, 1.2, 15.55], [4.84, 2.82, 15.93], [1.68, 3.17, 16.09], [4.1, 3.17, 17.45], [2.42, 2.82, 17.61], [2.14, 1.2, 17.99], [2.18, 0.0, 18.13], [4.56, 5.77, 18.27], [4.84, 4.15, 18.66], [1.68, 3.8, 18.81], [4.1, 3.78, 20.18], [2.42, 4.19, 20.31], [2.19, 5.84, 20.66], [4.59, 0.03, 21.0], [4.52, 1.19, 21.34], [4.84, 2.86, 21.46], [1.69, 3.19, 21.51], [4.1, 3.47, 22.94], [2.39, 3.24, 23.09], [2.08, 1.75, 23.96], [2.04, 0.48, 24.19], [4.3, 6.31, 23.63], [4.86, 4.69, 23.93], [1.7, 4.55, 23.89], [4.93, 1.87, 36.56], [4.12, 3.26, 34.37], [3.31, 1.86, 33.3], [4.92, 1.86, 32.21], [4.12, 3.26, 30.12], [4.91, 1.87, 28.05], [3.29, 1.85, 26.98], [4.12, 3.27, 25.9], [2.51, 3.26, 36.56], [1.7, 4.65, 34.37], [5.73, 3.26, 33.3], [2.5, 3.26, 32.21], [1.69, 4.65, 30.12], [2.5, 3.26, 28.03], [5.73, 3.26, 26.93], [1.71, 4.62, 25.87], [2.51, 6.05, 36.56], [4.12, 0.47, 34.37], [5.73, 6.05, 33.3], [2.5, 6.04, 32.21], [4.12, 0.46, 30.12], [2.5, 6.03, 28.01], [5.73, 6.03, 26.9], [4.11, 0.5, 25.94], [4.93, 4.65, 36.56], [4.12, 6.04, 34.37], [3.31, 4.65, 33.3], [4.92, 4.65, 32.21], [4.11, 6.04, 30.12], [4.92, 4.66, 28.02], [3.31, 4.65, 26.93], [4.15, 6.09, 25.81], [2.51, 0.47, 36.56], [1.7, 1.86, 34.37], [0.89, 0.47, 33.3], [2.5, 0.47, 32.21], [1.71, 1.86, 30.12], [2.5, 0.45, 28.05], [0.89, 0.47, 26.97], [1.71, 1.83, 25.92]], "largest_force_eV_per_A": 0.063}, "run_times": ["structure search with the learned potential PET-MAD and D3 (89 atoms): 180 s on 16 vCPUs (AMD EPYC).", "r²SCAN+rVV10 potentials and edges of a bulk crystal in our DFT code (14 atoms): 5 s on 16 vCPUs (AMD EPYC).", "HSE06 band edges of a bulk crystal in our DFT code (14 atoms): 16 s on 16 vCPUs (AMD EPYC).", "r²SCAN+rVV10 relaxation of a slab in our DFT code, 5 runs (40 to 89 atoms): 32 to 133 s each on 16 vCPUs (AMD EPYC, Intel Xeon).", "r²SCAN+rVV10 single point of a slab in our DFT code, 5 runs (40 to 89 atoms): 29 to 294 s each on 16 vCPUs (AMD EPYC, Intel Xeon)."]}